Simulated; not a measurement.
{"reaction": "WO2Cl2 + BBr3 → WO2BrCl + BBr2Cl", "what": "Exchange of ligands in the gas: Cl on W changes places with Br on the B of BBr3.", "about": "One reaction of two uncharged molecules in the gas. The first is a precursor for atomic layer or chemical vapour deposition, a fragment of one or the product of its earlier exchanges, and the other a co-reactant, etchant, by-product or radical that it may meet. Such reactions run where doses overlap, and are only analogues of those on a surface. The reaction was listed by rule, so the same pair may react faster in another way, and its molecules may never have been made. Each is taken as a monomer, though some, such as BH3 and many of Al's, dimerise. Formulas show which atoms are joined, and no multiple bonds.", "method": {"program": "PySCF 2.15.1, in Gaussian basis sets with density fitting. Elements beyond Kr have scalar-relativistic core potentials, and lighter ones no relativity.", "search": "The learned potential OrbMol-v2 searched each molecule's shapes, conformers and spins. It sought the path from random guesses with the bonds half made, and by drawing the free molecules together, and followed each saddle down on both sides. Isomers of one complex are taken to interconvert freely.", "structures": "The lowest few forms of each molecule and the lowest path's saddles were relaxed in ωB97X-D3(BJ), in def2-TZVP with def2-SVP on C and H. So were that path's intermediates, and the reactants' complex and the deepest one where the potential binds them by over 34 kJ/mol, in one whole spin. That functional also gave the harmonic vibrations (by finite differences), the dipoles, the Mayer bond orders and the Hirshfeld charges, whose free atoms are spherical, spin-restricted Hartree–Fock ones.", "energies": "Single points on those structures in def2-TZVPD, with no counterpoise correction. ωB97M-V is the main method, and each molecule has the spin that is lowest in it. Open shells are unrestricted, and so is a singlet saddle, pair's complex or molecule with a partly filled d shell, where ωB97X-D3(BJ) finds that lower. Those states were tested for stability only in that functional, from which the others start. The d⁰ molecules of Cr, Ru and Os were tested too, unless a doubt says otherwise, but are taken as open shells only where all four functionals prefer that by 8 kJ/mol or more, since exact exchange favours it. Other singlet molecules are restricted and untested. r²SCAN has no exact exchange, and usually puts barriers too low. Spin–orbit coupling is left out, but for the levels of free O, OH and halogen atoms, which are from separate first-order PBE0 runs in our DFT code.", "CCSD(T)": "On restricted Hartree–Fock orbitals with a frozen core, in def2-TZVPP, plus MP2's change on going to def2-QZVPP. It isn't extrapolated to a complete basis. Transition metals' outer s and p shells, and the d shells of Ga to Br and In to I, are correlated in these valence bases with no counterpoise correction, which overbinds their saddles and complexes (by up to 26 kJ/mol, or 39%, in a few tests in MP2).", "thermal_terms": "Ideal gases at 1 bar, of rigid rotors with unscaled harmonic vibrations, each in one conformer. The entropy of modes under about 100 cm⁻¹ is damped by Grimme's formula. All the methods share these terms.", "rates": "Transition-state theory from the free reactants over each saddle, with Eckart's tunnelling. That is in series with their meeting, as hard spheres 5 Å across, and with the products' parting, by detailed balance with such a meeting (or for a single product, with its falling apart at kT/h). They're forward rates, in the limit of high pressure, with any complex in a steady state. An error of 10 kJ/mol changes one eightfold at 300 °C. The shared entropies' error can be tenfold too, and isn't in the spread."}, "known_errors": ["Against measurements on small molecules, ωB97M-V missed three of our five marks. Its reaction enthalpies are off by 7 kJ/mol on average (8%) in 27 cases with no transition metal, which passed, and by 20 (24%) in 14 with one, which missed. Its 16 rates of abstraction are off threefold on average, which passed. Its 12 other rates are off twentyfold, and their changes between like cases by 106%, which missed. The worst are its only two of transition metals: Ti(NMe2)4 with NH3 is ten million times too slow, for no known reason, and Fe(CO)4 with H2, which changes spin, 20,000 times too fast. Its 20 activation energies are off by 7 kJ/mol (42%), which missed. In that order CCSD(T), which lacks that Ti case, is off by 6%, 16%, elevenfold, eightfold and 21%. Four more cases have no calculated rate. Nearly all the rates are of silanes and germanes, and none is of Mo, W, Ru, Rh or Ir, nor of an exchange between centres, a silylation, an addition to an oxo or a transfer of O.", "In 47 random cases with a rate, most of them small, a separate search from other random starts gave one over ten times higher in 1 (2%), by 300,000 times, and over ten times lower in 2.", "DFT refines only the potential's lowest saddle for a stage, unless that fails. "], "molecules": {"WO2Cl2": {"spin": "singlet", "reacting_bonds": ["W–Cl 2.25 Å, order 1.09"], "charges_e": ["W +0.78"], "dipole_D": 1.84, "symmetry_number": 2}, "BBr3": {"spin": "singlet", "reacting_bonds": ["B–Br 1.89 Å, order 1.38"], "charges_e": ["B +0.09"], "dipole_D": 0.0, "symmetry_number": 6}, "WO2BrCl": {"spin": "singlet", "reacting_bonds": ["W–Br 2.39 Å, order 1.09"], "charges_e": ["W +0.75"], "dipole_D": 1.94, "symmetry_number": 1}, "BBr2Cl": {"spin": "singlet", "reacting_bonds": ["B–Cl 1.73 Å, order 1.36"], "charges_e": ["B +0.11"], "dipole_D": 0.04, "symmetry_number": 2}}, "reaction_enthalpy_at_298_K_kJ_mol": {"ωB97M-V": -13.5, "PW6B95-D3(BJ)": -14.2, "PBE0-D3(BJ)": -13.5, "r²SCAN-D4": -12.8, "CCSD(T)": -13.2, "range": "1.4 kJ/mol, 10% of their mean size", "signs": "agree"}, "of_which_zero_point_kJ_mol": 0.4, "reaction_entropy_at_298_K_J_mol_K": 14.2, "ωB97M-V_reaction_free_energy_at_1_bar_kJ_mol": {"100 °C": -18.7, "200 °C": -20.1, "300 °C": -21.5, "400 °C": -22.8}, "paths": [{"whole_spin": "singlet", "tries": 192, "path": "The lowest found. A lower one may exist.", "stages": [{"saddle_between": "the reactants' complex and an intermediate with both the old and the new bonds, by descents in DFT", "imaginary_mode_cm-1": "137i", "enthalpy_over_the_free_reactants_at_298_K_kJ_mol": {"ωB97M-V": 30.6, "PW6B95-D3(BJ)": 29.7, "PBE0-D3(BJ)": 27.6, "r²SCAN-D4": 34.8, "CCSD(T)": 25.5, "range": "9.3 kJ/mol, 31% of their mean size", "signs": "agree"}, "of_which_zero_point_kJ_mol": 0.9, "entropy_at_298_K_J_mol_K": -174.4, "parting": ["W–Cl 2.35 Å, order 0.81", "B–Br 1.99 Å, order 1.05"], "forming": ["W–Br 2.86 Å, order 0.34", "B–Cl 2.34 Å, order 0.41"], "charge_on_the_first_reactants_atoms_e": 0.0, "structure_Å": "W 0.00 0.00 0.00; Cl -0.60 1.51 1.70; Cl -1.12 -0.94 -1.74; O 0.98 1.10 -0.83; O 1.07 -1.13 0.65; Br -2.21 -1.18 1.38; B -1.76 -0.07 2.97; Br -0.39 -0.77 4.10; Br -3.19 0.96 3.70"}, {"saddle_between": "an intermediate with both the old and the new bonds and the products' complex, by descents in DFT", "imaginary_mode_cm-1": "131i", "enthalpy_over_the_free_reactants_at_298_K_kJ_mol": {"ωB97M-V": 21.1, "PW6B95-D3(BJ)": 20.1, "PBE0-D3(BJ)": 16.9, "r²SCAN-D4": 25.2, "CCSD(T)": 16.1, "range": "9.1 kJ/mol, 46% of their mean size", "signs": "agree"}, "of_which_zero_point_kJ_mol": 1.0, "entropy_at_298_K_J_mol_K": -175.4, "parting": ["W–Cl 2.72 Å, order 0.33", "B–Br 2.36 Å, order 0.52"], "forming": ["W–Br 2.50 Å, order 0.78", "B–Cl 1.84 Å, order 1.01"], "charge_on_the_first_reactants_atoms_e": 0.03, "structure_Å": "W 0.00 0.00 0.00; Cl -1.18 -1.02 -1.65; Cl -2.09 -1.01 1.43; O 1.09 -1.09 0.67; O 0.95 1.08 -0.89; Br -0.56 1.69 1.75; B -1.76 0.03 2.92; Br -3.30 0.94 3.62; Br -0.47 -0.72 4.14"}], "lowest_complexes_found": [{"what": "an intermediate that of the reacting bonds has only the old W–Cl and the new W–Br, off the path that was found", "enthalpy_over_the_free_reactants_at_298_K_kJ_mol": {"ωB97M-V": -99.0, "PW6B95-D3(BJ)": -108.1, "PBE0-D3(BJ)": -101.9, "r²SCAN-D4": -101.4, "range": "9.1 kJ/mol, 9% of their mean size", "signs": "agree"}, "entropy_at_298_K_J_mol_K": -170.8, "parting": ["W–Cl 2.29 Å, order 1.12", "B–Br 3.52 Å, order 0.00"], "forming": ["W–Br 2.44 Å, order 1.11", "B–Cl 3.41 Å, order 0.00"], "other_bonds_between_the_two": ["W–Br 3.12 Å, order 0.21", "O–B 1.34 Å, order 1.39"], "charge_on_the_first_reactants_atoms_e": -0.05}, {"what": "an intermediate with both the old and the new bonds", "enthalpy_over_the_free_reactants_at_298_K_kJ_mol": {"ωB97M-V": 24.7, "PW6B95-D3(BJ)": 24.7, "PBE0-D3(BJ)": 19.3, "r²SCAN-D4": 30.8, "range": "11.5 kJ/mol, 46% of their mean size", "signs": "agree"}, "entropy_at_298_K_J_mol_K": -165.5, "parting": ["W–Cl 2.57 Å, order 0.47", "B–Br 2.13 Å, order 0.77"], "forming": ["W–Br 2.57 Å, order 0.66", "B–Cl 1.91 Å, order 0.88"], "charge_on_the_first_reactants_atoms_e": 0.04}]}], "rates": {"°C": [100, 200, 300, 400], "log10_rate_constant_cm3_per_molecule_and_s": {"ωB97M-V": [-19.9, -19.0, -18.3, -17.9], "PW6B95-D3(BJ)": [-19.8, -18.9, -18.3, -17.8], "PBE0-D3(BJ)": [-19.5, -18.6, -18.1, -17.6], "r²SCAN-D4": [-20.5, -19.5, -18.7, -18.2], "CCSD(T)": [-19.2, -18.4, -17.9, -17.5], "range": [1.3, 1.1, 0.8, 0.7]}, "ωB97M-V_log10_chance_per_collision": [-10.2, -9.3, -8.7, -8.3], "ωB97M-V_limited_at_300_°C_by": "a saddle", "ωB97M-V_tunnelling_factor_at_the_highest_saddle": [1.0, 1.0, 1.0, 1.0]}, "run_times": ["search over shapes, conformers and spins, with the learned potential OrbMol-v2, 4 runs (4 to 5 atoms): 12 to 16 s each on 4 vCPUs (AMD EPYC, Intel Xeon).", "ωB97X-D3(BJ) relaxations and vibrations, and single points in four functionals, in PySCF, 4 runs (4 to 5 atoms): 113 to 277 s each on 8 vCPUs (AMD EPYC).", "search for a reaction's path, with the learned potential OrbMol-v2, 2 runs (9 atoms): 150 to 493 s each on 16 vCPUs (AMD EPYC).", "ωB97X-D3(BJ) saddle search and vibrations, and single points in four functionals, in PySCF, 2 runs (9 atoms): 4,534 to 6,392 s each on 16 vCPUs (AMD EPYC).", "ωB97X-D3(BJ) relaxation of a complex, its vibrations, and single points in four functionals, in PySCF, 2 runs (9 atoms): 1,593 to 3,828 s each on 16 vCPUs (AMD EPYC, Intel Xeon).", "CCSD(T) in a triple-zeta basis, and MP2 in that and a quadruple-zeta one, in PySCF, 2 runs (9 atoms): 6,337 to 9,995 s each on 32 vCPUs (AMD EPYC).", "CCSD(T) in a triple-zeta basis, and MP2 in that and a quadruple-zeta one, in PySCF, 4 runs (4 to 5 atoms): 172 to 448 s each on 8 vCPUs (AMD EPYC)."]}